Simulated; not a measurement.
{"formula": "Nb5Al2Sb", "space_group": "I4/mcm", "property": "Bader charges", "method": {"name": "r²SCAN, with Bader's analysis of the density", "program": "our DFT code", "known_error": "In our tests on over 100 crystals, our DFT code's and VASP's mean charges of an element differed by 0.01 e in the median, and by about 0.3 e at most, in perchlorates, where our DFT code's match a calculation with all the electrons."}, "notes": ["Sites are numbered by element in the order of the structure's list, and are given only where an element's atoms differ by 0.05 e or more.", "A Bader charge is not an oxidation state: in a salt it's usually smaller, and in an alloy it also counts how the atoms share the space.", "Our own script averages the atoms' charges, and gives any maximum of the density on a bond between two like atoms of a non-metal or metalloid to those atoms.", "Electrons between the atoms, as in an electride, count as an atom's unless the density has a maximum there.", "The values leave out spin–orbit coupling."], "structure": {"cell": {"a": 6.837, "c": 12.245}, "sites": [["Nb", "4c", 0, 0, 0], ["Nb", "16l", 0.1633, 0.6633, 0.1487], ["Al", "8h", 0.3685, 0.8685, 0], ["Sb", "4a", 0, 0, 0.25]], "relaxed_in": "r²SCAN", "starting_structure": "a guess, made by putting other elements into another crystal's structure, and relaxing or resizing it with learned potentials"}, "values": {"mean_charges_e": {"Nb": 0.36, "Al": -0.27, "Sb": -1.27}, "charges_of_unlike_sites_e": {"Nb1": 0.18, "Nb2": 0.41}, "mean_basin_volumes_Å3": {"Nb": 18.0, "Al": 14.5, "Sb": 24.0}}, "ground_state": {"method": "r²SCAN", "program": "our DFT code", "energy_above_hull_meV_per_atom": 26, "magnetic_order": "none"}, "run_times": {"this_property": ["Our DFT code, r²SCAN single point with Bader charges (16 atoms, 300 k-points): 61 s on 4 vCPUs (AMD EPYC)."]}}